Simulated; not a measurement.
{"material": "amorphous Mg₅₅Si₃₆Ti₉ oxide", "family": "silicate, aluminate and oxynitride glasses", "design": {"Al": 0, "Mg": 55, "Sr": 0, "La": 0, "Y": 0, "Sc": 0, "Ta": 0, "Ti": 9, "nitrogen": 0}, "nominal_atomic_percent": {"Mg": 22.45, "Si": 14.69, "Ti": 3.67, "O": 59.18}, "method": "One small cell of this glass, which a learned potential quenched from the melt. r²SCAN in the DFT code relaxed the atoms without spin, in a cell whose volume the potential had set, and HSE06 was run on the result. A gap lies between a cell's highest filled and lowest empty levels at Γ, so tail and defect states count. The formation energy is from the elements' crystals and O₂ and N₂ molecules, with no correction. The quench is many orders of magnitude faster than any real melt's, and the glass has no hydrogen or pores, so a deposited film may be denser or lighter. This composition may crystallise or unmix when it is really melted.", "check_against_measurements": "None of these values has been checked against measurements.", "atoms_in_the_cell": {"Mg": 18, "O": 48, "Si": 12, "Ti": 3}, "shows_crystalline_order": false, "formation_energy_ev_per_atom": -2.955, "r2scan_gap_ev": 3.744, "hse06_gap_ev": 5.026, "relaxation": {"converged": true, "steps": 6, "energy_change_ev": -0.116, "largest_force_left_ev_per_angstrom": 0.055}, "structure_from_the_learned_potential": {"cubic_cell_side_angstrom": 9.987, "positions_angstrom": {"Mg": [[4.181, 0.624, 9.055], [0.318, 5.291, 4.121], [5.453, 1.973, 4.213], [5.355, 3.951, 6.361], [8.057, 2.656, 6.751], [2.594, 3.138, 9.544], [3.972, 8.706, 4.319], [8.223, 0.449, 4.103], [6.813, 6.861, 7.244], [9.863, 5.407, 7.368], [0.8, 0.999, 7.476], [8.671, 2.831, 2.298], [6.625, 8.902, 9.216], [8.505, 8.243, 1.651], [1.639, 6.239, 9.748], [2.743, 4.962, 2.705], [4.462, 7.814, 1.574], [0.836, 0.395, 0.721]], "O": [[3.437, 5.618, 4.447], [6.482, 3.166, 7.765], [8.487, 4.031, 0.326], [5.03, 0.211, 5.067], [1.509, 1.862, 5.611], [9.575, 1.771, 3.806], [4.931, 5.766, 6.813], [3.109, 3.415, 1.54], [0.01, 2.172, 0.829], [4.107, 2.683, 5.633], [2.744, 1.157, 0.452], [8.021, 5.56, 8.245], [0.454, 8.676, 1.599], [8.853, 4.338, 5.867], [2.031, 1.314, 3.0], [7.242, 6.204, 4.882], [7.582, 9.762, 0.786], [0.312, 7.055, 8.604], [6.16, 4.759, 9.966], [6.503, 8.321, 5.811], [1.397, 3.75, 3.727], [1.224, 6.339, 2.606], [8.583, 4.563, 3.286], [0.823, 8.515, 4.156], [7.419, 0.891, 5.901], [0.409, 8.948, 6.664], [0.964, 4.314, 9.398], [5.582, 9.972, 7.761], [2.825, 7.956, 5.789], [2.269, 4.257, 6.646], [5.47, 7.717, 3.363], [0.331, 9.769, 8.954], [2.844, 6.433, 8.143], [5.678, 2.022, 0.027], [0.751, 6.404, 5.781], [4.219, 3.914, 8.78], [6.549, 3.604, 4.861], [4.568, 1.379, 2.516], [7.861, 6.675, 0.784], [7.97, 8.527, 3.584], [8.11, 8.423, 7.999], [3.534, 6.259, 0.664], [2.659, 1.836, 7.844], [5.041, 9.428, 0.561], [7.105, 1.55, 2.82], [5.656, 7.231, 8.885], [2.943, 8.428, 2.648], [9.506, 2.514, 8.14]], "Si": [[2.72, 2.711, 6.426], [7.771, 4.643, 4.666], [6.117, 9.917, 6.241], [1.2, 7.965, 5.625], [6.786, 7.675, 4.283], [5.725, 3.391, 9.153], [1.106, 2.209, 4.022], [7.698, 5.42, 9.827], [3.144, 1.838, 1.907], [1.4, 7.968, 2.705], [9.737, 3.215, 9.602], [9.703, 8.484, 8.177]], "Ti": [[4.389, 5.979, 8.982], [6.157, 0.755, 1.389], [3.158, 5.947, 6.162]]}}, "structure_relaxed_by_dft": {"cubic_cell_side_angstrom": 9.987, "positions_angstrom": {"Mg": [[4.198, 0.593, 9.071], [0.305, 5.286, 4.103], [5.44, 1.98, 4.181], [5.34, 3.95, 6.308], [8.05, 2.652, 6.791], [2.604, 3.119, 9.556], [3.966, 8.775, 4.326], [8.213, 0.443, 4.106], [6.823, 6.869, 7.262], [9.896, 5.382, 7.33], [0.794, 0.995, 7.482], [8.685, 2.833, 2.296], [6.634, 8.904, 9.231], [8.496, 8.236, 1.661], [1.657, 6.226, 9.729], [2.75, 4.949, 2.71], [4.455, 7.82, 1.608], [0.841, 0.391, 0.737]], "O": [[3.463, 5.539, 4.477], [6.444, 3.173, 7.732], [8.499, 4.043, 0.312], [5.074, 0.234, 5.075], [1.477, 1.868, 5.618], [9.573, 1.754, 3.789], [4.929, 5.752, 6.819], [3.12, 3.397, 1.553], [0.022, 2.171, 0.831], [4.065, 2.688, 5.619], [2.75, 1.142, 0.454], [8.047, 5.566, 8.208], [0.447, 8.671, 1.612], [8.842, 4.306, 5.849], [2.031, 1.328, 2.995], [7.249, 6.191, 4.88], [7.6, 9.791, 0.794], [0.322, 7.043, 8.6], [6.173, 4.787, 9.908], [6.497, 8.313, 5.84], [1.385, 3.751, 3.728], [1.241, 6.352, 2.644], [8.573, 4.559, 3.277], [0.795, 8.532, 4.163], [7.462, 0.873, 5.929], [0.419, 8.947, 6.676], [0.983, 4.295, 9.398], [5.6, 9.983, 7.772], [2.816, 7.935, 5.753], [2.222, 4.267, 6.662], [5.434, 7.716, 3.416], [0.347, 9.763, 8.965], [2.866, 6.436, 8.157], [5.668, 2.036, 9.975], [0.736, 6.408, 5.762], [4.193, 3.937, 8.799], [6.536, 3.59, 4.828], [4.574, 1.341, 2.505], [7.882, 6.684, 0.755], [7.933, 8.521, 3.582], [8.123, 8.427, 8.023], [3.533, 6.27, 0.695], [2.632, 1.849, 7.844], [5.066, 9.429, 0.582], [7.093, 1.546, 2.811], [5.653, 7.248, 8.866], [2.932, 8.457, 2.663], [9.509, 2.509, 8.151]], "Si": [[2.689, 2.73, 6.431], [7.76, 4.624, 4.657], [6.142, 9.921, 6.256], [1.188, 7.964, 5.622], [6.768, 7.667, 4.312], [5.701, 3.42, 9.125], [1.101, 2.209, 4.019], [7.712, 5.438, 9.789], [3.159, 1.821, 1.906], [1.397, 7.978, 2.726], [9.744, 3.217, 9.611], [9.717, 8.476, 8.19]], "Ti": [[4.383, 5.997, 8.992], [6.182, 0.8, 1.343], [3.176, 5.935, 6.144]]}}, "run_times": ["a learned potential's quench at 7 K/ps in LAMMPS, 4 melts to a run, 4 runs (399 to 402 atoms): 4,140 to 4,355 s each on 4 vCPUs (AMD EPYC).", "a learned potential's quench of 6 small cells in LAMMPS (81 atoms): 371 s on 4 vCPUs (AMD EPYC).", "r²SCAN relaxation, 6 runs (78 to 81 atoms): 35 to 51 s each on 16 vCPUs (Intel Xeon).", "r²SCAN single point, 6 runs (78 to 81 atoms): 6 to 14 s each on 16 vCPUs (Intel Xeon).", "HSE06 single point, 6 runs (78 to 81 atoms): 21 to 29 s each on 16 vCPUs (Intel Xeon)."]}